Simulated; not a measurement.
{"series": "Wet etching by water, helped by H₃PO₄, with 3 further water molecules: SiF₂ in a ring of NH and SiH₂", "what_changes": "the ring's size", "about": "These values are gathered from the members' own records, and the series may have further members that aren't given here. A pair of members is compared in the methods that have both. The methods disagree on it if two put it in opposite orders, each by more than any stated margin, and it's otherwise too close to tell if one is within that margin. Signs are counted likewise. A percentage is null where the mean size is within the margin. Agreement between methods doesn't show that they're right.", "quantities": [{"quantity": "the free-energy barrier at 25 °C, in kJ/mol, as the largest rise from the separate reactants, their complex or an intermediate", "methods_and_checks": ["Each cluster is a free molecule, whose name gives the bond that breaks after a dash, or as atoms 1 and 2 of its SMILES, and one step's rate isn't a film's etch rate. The functionals' values are def2-TZVPD single points by PySCF 2.15.1, in SMD water unless another continuum is named, on B3LYP-D4's structures, which a learned potential proposed, and with B3LYP-D4's vibrations. Any CCSD(T) is Psi4 1.11's DLPNO, with MP2's correction to the basis limit and ωB97M-V's solvation. The separate reactants are the cluster alone, and the etchant with its waters, each at 1 mol/L but for water, which is pure. Every method's barrier is along the path whose top is the lowest found by ωB97M-V, though it may start from a minimum beside that path, and every method's highest free energy is on that same path, which needn't be the lowest by the other methods. These calculations missed their check against measurements. ωB97M-V's barriers are 13 kJ/mol (17%) off on average for molecules in water, and order 49 of 53 clearly different pairs rightly, but its differences are about as far off as the measured ones are large. Against films' etch rates it's 27 kJ/mol (30%) off for Si, Ge and their compounds, and 44 (54%) too low for metals' oxides. It orders only 24 of 35 clear pairs of films rightly, and wrongly makes nitride faster than silica in dilute HF, and Ge slower than Si in H₂O₂.", "Water's own path also runs in such a bath, so a barrier above water's doesn't mean that this etchant slows the step."], "members": [{"member": "SiF₂–NH in the ring SiF₂NH(SiH₂NH)", "note": "Associative. Its record lists a doubt.", "ωB97M-V": 42.6, "ωB97M-V in C-PCM": 50.0}, {"member": "SiF₂–NH in the ring SiF₂NH(SiH₂NH)₂", "note": "Associative. Its record lists a doubt.", "ωB97M-V": 76.5, "PBE0-D3(BJ)": 71.8, "r²SCAN-D4": 72.6, "LC-ωPBE-D3(BJ)": 80.2, "ωB97M-V in C-PCM": 85.4}, {"member": "SiF₂–NH in the ring SiF₂NH(SiH₂NH)₃", "note": "Associative.", "ωB97M-V": 80.3, "PBE0-D3(BJ)": 73.2, "r²SCAN-D4": 76.0, "LC-ωPBE-D3(BJ)": 79.0, "ωB97M-V in C-PCM": 92.9}]}, {"quantity": "the path's highest free energy above the separate reactants at 25 °C, in kJ/mol", "methods_and_checks": ["Each cluster is a free molecule, whose name gives the bond that breaks after a dash, or as atoms 1 and 2 of its SMILES, and one step's rate isn't a film's etch rate. The functionals' values are def2-TZVPD single points by PySCF 2.15.1, in SMD water unless another continuum is named, on B3LYP-D4's structures, which a learned potential proposed, and with B3LYP-D4's vibrations. Any CCSD(T) is Psi4 1.11's DLPNO, with MP2's correction to the basis limit and ωB97M-V's solvation. The separate reactants are the cluster alone, and the etchant with its waters, each at 1 mol/L but for water, which is pure. Every method's barrier is along the path whose top is the lowest found by ωB97M-V, though it may start from a minimum beside that path, and every method's highest free energy is on that same path, which needn't be the lowest by the other methods. These calculations missed their check against measurements. ωB97M-V's barriers are 13 kJ/mol (17%) off on average for molecules in water, and order 49 of 53 clearly different pairs rightly, but its differences are about as far off as the measured ones are large. Against films' etch rates it's 27 kJ/mol (30%) off for Si, Ge and their compounds, and 44 (54%) too low for metals' oxides. It orders only 24 of 35 clear pairs of films rightly, and wrongly makes nitride faster than silica in dilute HF, and Ge slower than Si in H₂O₂.", "Water's own path also runs in such a bath, so a barrier above water's doesn't mean that this etchant slows the step."], "members": [{"member": "SiF₂–NH in the ring SiF₂NH(SiH₂NH)", "ωB97M-V": 36.6, "PBE0-D3(BJ)": 28.8, "r²SCAN-D4": 23.5, "LC-ωPBE-D3(BJ)": 30.6, "ωB97M-V in C-PCM": 50.0}, {"member": "SiF₂–NH in the ring SiF₂NH(SiH₂NH)₂", "ωB97M-V": 43.7, "PBE0-D3(BJ)": 44.6, "r²SCAN-D4": 43.5, "LC-ωPBE-D3(BJ)": 40.4, "ωB97M-V in C-PCM": 44.9}, {"member": "SiF₂–NH in the ring SiF₂NH(SiH₂NH)₃", "ωB97M-V": 37.9, "PBE0-D3(BJ)": 44.2, "r²SCAN-D4": 39.7, "LC-ωPBE-D3(BJ)": 31.5, "ωB97M-V in C-PCM": 53.1}], "agreement": {"margin": 4.0, "all methods": {"on_each_member's_sign": {"agree": 3, "disagree": 0}, "on_each_pair's_order": {"agree": 0, "disagree": 2, "too_close_to_tell": 1}}, "PBE0-D3(BJ) against ωB97M-V": {"on_each_member's_sign": {"agree": 3, "disagree": 0}, "on_each_pair's_order": {"agree": 1, "disagree": 0, "too_close_to_tell": 2}, "mean_difference": -0.2, "mean_absolute_difference_as_percent_of_the_mean_size": 12.7, "mean_absolute_difference_in_changes_between_members_as_percent_of_their_mean_size": 198.6}, "r²SCAN-D4 against ωB97M-V": {"on_each_member's_sign": {"agree": 3, "disagree": 0}, "on_each_pair's_order": {"agree": 1, "disagree": 0, "too_close_to_tell": 2}, "mean_difference": -3.83, "mean_absolute_difference_as_percent_of_the_mean_size": 12.8, "mean_absolute_difference_in_changes_between_members_as_percent_of_their_mean_size": 209.9}, "LC-ωPBE-D3(BJ) against ωB97M-V": {"on_each_member's_sign": {"agree": 3, "disagree": 0}, "on_each_pair's_order": {"agree": 2, "disagree": 0, "too_close_to_tell": 1}, "mean_difference": -5.23, "mean_absolute_difference_as_percent_of_the_mean_size": 13.3, "mean_absolute_difference_in_changes_between_members_as_percent_of_their_mean_size": 43.7}, "ωB97M-V in C-PCM against ωB97M-V": {"on_each_member's_sign": {"agree": 3, "disagree": 0}, "on_each_pair's_order": {"agree": 0, "disagree": 2, "too_close_to_tell": 1}, "mean_difference": 9.93, "mean_absolute_difference_as_percent_of_the_mean_size": 25.2, "mean_absolute_difference_in_changes_between_members_as_percent_of_their_mean_size": 197.2}}}]}